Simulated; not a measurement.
{"property": "how strain changes a point defect's energies", "host": "zinc-blende GaP", "formula": "GaP", "defect": "Be on a site of Ga", "symbol": "Be_Ga", "method": "Plane-wave PAW DFT, in a supercell of 256 sites with one k-point away from Γ, Gaussian smearing of 0.01 eV and no symmetry, at 0 K and without vibrations, dispersion or spin–orbit coupling. Each charge starts from its own lowest site, structure and spin, which a search of many sites, rebonded shapes and random moves had found in r²SCAN and HSE06, without strain and with an older build. HSE06 relaxed the atoms to 0.005 eV/Å without strain, and to 0.01 at each strain of the series. DD-r²SCAN and r²SCAN each moved the atoms again, without strain. Each method has its own lattice and elastic constants, and its cutoff's middle is 390 eV in HSE06, 450 eV in DD-r²SCAN and 450 eV in r²SCAN. DD-r²SCAN is a dielectric-dependent global hybrid on r²SCAN, whose 10.7% of exact exchange is the inverse of r²SCAN's optical permittivity. G₀W₀ gives only the slope of the host's gap, on r²SCAN's orbitals and lattice and among 6×6×6 k-points. Each relaxed cell was searched for lower electronic states. A strained one starts from the unstrained structure and magnetic order, so another form may come lower under strain. Dipoles come from the stress less the perfect supercell's, averaged over the defect's own symmetry. Charged formation energies have Kumagai and Oba's correction, with r²SCAN's static permittivity and its slope in the strain. Their dipoles take the band edge's own slope, in place of the program's estimated offset.", "known_error": "Against measurements, and as a share of their mean size, HSE06 missed the volumes of 12 dopants in Si, Ge, GaAs and diamond by 20% on average, the pressure shifts of 16 levels in Si, Ge, GaAs and InP by 19%, and the traceless dipoles of 6 defects in Si and diamond by 26%, with every clear sign right. Most of those levels' shifts are largely the band's own. No other host was checked, and so no oxide or nitride.", "definitions": "Strain and stress are positive in tension. The conventional cell's a lies along x and its b in the plane of x and y, and tensors are listed as xx, yy, zz, yz, xz and xy. The elastic dipole is minus the formation energy's slope in the strain, with the atoms' chemical potentials fixed. The relaxation volume is that energy's slope in the pressure, where 1 Å³ is 6.24 meV/GPa. It's the crystal's change of volume at a fixed number of sites. An atom's listed neighbours are only its nearest, and may leave out bonds that are over about a tenth longer. A charged defect's values depend on where its electrons go, and have the Fermi level tied to the valence band's top unless they name the conduction band. Where a strain splits either edge, dipoles and slopes take its mean, while the series takes the highest valence state and the lowest conduction one. Under biaxial strain the crystal is a film on the named plane with a free face, and under uniaxial stress a bar along the named direction with free sides, both by linear elasticity.", "notes": [], "host_crystal": {"space_group": "F-43m", "a_b_c_Å": {"HSE06": [5.465, 5.465, 5.465], "DD-r²SCAN": [5.444, 5.444, 5.444], "r²SCAN": [5.452, 5.452, 5.452]}, "volume_per_atom_Å3": {"HSE06": 20.4, "DD-r²SCAN": 20.17, "r²SCAN": 20.26}, "bulk_modulus_GPa": {"HSE06": 88, "DD-r²SCAN": 91, "r²SCAN": 88}, "elastic_constants_in_HSE06_GPa": {"C11": 142, "C12": 61, "C44": 72}, "band_gap_eV": {"HSE06": 2.27, "DD-r²SCAN": 2.35, "r²SCAN": 1.85}, "gap_under_pressure_meV_per_GPa": {"HSE06": -20.1, "DD-r²SCAN": -17.8, "r²SCAN": -19.1, "G₀W₀": -13.3}, "dipole_to_add_per_unit_charge_for_the_conduction_band_in_HSE06_eV": [-1.8, -1.8, -1.8, 0.0, 0.0, 0.0]}, "states": [{"charge": -1, "net_spin_μB": 0, "structure_in_HSE06": {"point_group_within_0.04_Å": "-43m", "in_words": "One Be has 4 P at 2.21 Å, and lies on a site of Ga, which in the perfect crystal has 4 neighbours at a mean 2.37 Å.", "nearest_atoms_Å": ["Be 0.00 0.00 0.00", "P 1.28 -1.28 1.28", "P -1.28 1.28 1.28", "P -1.28 -1.28 -1.28", "P 1.28 1.28 -1.28"]}, "Bader_charges_and_volumes_in_HSE06": "Be +1.58 e and 2.5 Å³; the perfect host's Ga +0.97 e and 14.6 Å³; the perfect host's P -0.97 e and 26.2 Å³", "elastic_dipole_eV": {"HSE06": [-6.5, -6.5, -6.5, 0.0, 0.0, 0.0], "DD-r²SCAN": [-6.2, -6.2, -6.2, 0.0, 0.0, 0.0], "r²SCAN": [-6.2, -6.2, -6.2, 0.0, 0.0, 0.0]}, "relaxation_volume_Å3": {"HSE06": -11.9, "DD-r²SCAN": -10.9, "r²SCAN": -11.3}, "relaxation_volume_with_the_Fermi_level_at_the_conduction_band_Å3": {"HSE06": -8.6, "DD-r²SCAN": -8.1, "r²SCAN": -8.2}, "slopes_of_the_formation_energy": {"meV_per_%_of_biaxial_strain": {"(0 0 1)": {"HSE06": 74, "DD-r²SCAN": 71, "r²SCAN": 71}}, "meV_per_%_of_strain_under_uniaxial_stress": {"[1 1 0]": {"HSE06": 36, "DD-r²SCAN": 35, "r²SCAN": 35}}}}], "agreement_of_the_methods": "Each of the defect's volumes and slopes has 3 methods. Of the 4 that aren't close to zero, they agree on every sign, and their range is a median 5% of the largest size.", "series_in_HSE06": {"hydrostatic_pressure": {"volume_change_%": [-1.5, 0.0, 1.5], "pressure_GPa": [1.36, 0.0, -1.27], "band_gap_eV": [2.246, 2.271, 2.295], "charge_-1": {"change_in_formation_energy_meV": [-100, 0, 94], "mean_distance_from_Be_to_its_4_nearest_P_Å": [2.195, 2.211, 2.226]}}, "biaxial_strain_on_(0 0 1)": {"strain_%": [-2.0, -1.0, 0.0, 1.0, 2.0], "stress_GPa": [-3.21, -1.55, 0.0, 1.46, 2.82], "volume_change_per_unit_strain": 1.14, "band_gap_eV": [2.046, 2.16, 2.271, 2.114, 1.959], "rise_of_the_valence_top_beyond_its_mean_slope_meV": [81, 38, 0, 71, 139], "what_spin–orbit_coupling_would_add_to_that_rise_meV": [0, 0, 0, -18, -24], "charge_-1": {"change_in_formation_energy_meV": [-235, -114, 0, 1, 3], "mean_distance_from_Be_to_its_4_nearest_P_Å": [2.188, 2.199, 2.211, 2.222, 2.235]}}, "uniaxial_stress_along_[1 1 0]": {"strain_%": [-1.0, 0.0, 1.0], "stress_GPa": [-1.5, 0.0, 1.44], "volume_change_per_unit_strain": 0.56, "band_gap_eV": [2.175, 2.271, 2.183], "rise_of_the_valence_top_beyond_its_mean_slope_meV": [60, 0, 34], "what_spin–orbit_coupling_would_add_to_that_rise_meV": [-17, 0, -6], "charge_-1": {"change_in_formation_energy_meV": [-97, 0, 1], "mean_distance_from_Be_to_its_4_nearest_P_Å": [2.205, 2.211, 2.217]}}}, "run_times": ["HSE06 relaxation and search for lower states of the perfect supercell, in the DFT code (256 atoms): 56 s on one H200.", "HSE06 relaxation and search for lower states, in the DFT code (256 atoms): 58 s on one H100.", "HSE06 relaxations and searches for lower states under strain of the perfect supercell, in the DFT code, 2 runs (256 atoms): 99 to 100 s each on one H200.", "HSE06 relaxations and searches for lower states under strain of the perfect supercell, in the DFT code (256 atoms): 179 s on one H100.", "HSE06 relaxations and searches for lower states under strain, in the DFT code (256 atoms): 445 s on one H100.", "DD-r²SCAN relaxation and search for lower states of the perfect supercell, in the DFT code (256 atoms): 72 s on one H100.", "DD-r²SCAN relaxation and search for lower states, in the DFT code (256 atoms): 78 s on one H100.", "r²SCAN relaxation and search for lower states of the perfect supercell, in the DFT code (256 atoms): 176 s on 32 vCPUs (AMD EPYC).", "r²SCAN relaxation and search for lower states, in the DFT code (256 atoms): 260 s on 32 vCPUs (AMD EPYC 9755)."]}